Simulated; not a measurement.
{"series": "Reactions with In(CH3)3 in the gas: exchange of ligands, by its In–CH3, at a precursor's Br", "what_changes": "the precursor, which may be a fragment of one or the product of its earlier exchanges, and may never have been made", "about": "These values are gathered from the members' own records, and the series may have further members that aren't given here. A pair of members is compared in the methods that have both. The methods disagree on it if two put it in opposite orders, each by more than any stated margin, and it's otherwise too close to tell if one is within that margin. Signs are counted likewise. A percentage is null where the mean size is within the margin. Agreement between methods doesn't show that they're right.", "quantities": [{"quantity": "the reaction's enthalpy at 298 K, in kJ/mol", "methods_and_checks": ["Single points in def2-TZVPD in PySCF, on ωB97X-D3(BJ) structures (or in a few cases ωB97X-V's) that the learned potential OrbMol-v2 proposed, with harmonic thermal terms. Each is one reaction of free molecules in the gas, which was listed by rule, and the pair may react faster in another way. Against measurements on small molecules, ωB97M-V missed three of our five marks. Its reaction enthalpies are off by 7 kJ/mol on average (8%) in 27 cases with no transition metal, which passed, and by 20 (24%) in 14 with one, which missed. Its 16 rates of abstraction are off threefold on average, which passed. Its 12 other rates are off twentyfold, and their changes between like cases by 106%, which missed. The worst are its only two of transition metals: Ti(NMe2)4 with NH3 is ten million times too slow, for no known reason, and Fe(CO)4 with H2, which changes spin, 20,000 times too fast. Its 20 activation energies are off by 7 kJ/mol (42%), which missed. In that order CCSD(T), which lacks that Ti case, is off by 6%, 16%, elevenfold, eightfold and 21%. Four more cases have no calculated rate. Nearly all the rates are of silanes and germanes, and none is of Mo, W, Ru, Rh or Ir, nor of an exchange between centres, a silylation, an addition to an oxo or a transfer of O."], "members": [{"member": "MoO2Br2 + In(CH3)3 → MoO2(CH3)Br + In(CH3)2Br", "note": "Its own record has doubts.", "ωB97M-V": -56.4, "PW6B95-D3(BJ)": -52.4, "PBE0-D3(BJ)": -53.4, "r²SCAN-D4": -51.1}, {"member": "ScBr3 + In(CH3)3 → Sc(CH3)Br2 + In(CH3)2Br", "note": "Its own record has doubts.", "ωB97M-V": 34.9, "PW6B95-D3(BJ)": 37.3, "PBE0-D3(BJ)": 36.3, "r²SCAN-D4": 37.7}, {"member": "SiBr4 + In(CH3)3 → SiBr3CH3 + In(CH3)2Br", "ωB97M-V": -116.8, "PW6B95-D3(BJ)": -117.5, "PBE0-D3(BJ)": -118.8, "r²SCAN-D4": -121.5}, {"member": "TiBr4 + In(CH3)3 → Ti(CH3)Br3 + In(CH3)2Br", "note": "Its own record has doubts.", "ωB97M-V": -29.6, "PW6B95-D3(BJ)": -20.0, "PBE0-D3(BJ)": -20.8, "r²SCAN-D4": -16.1}], "agreement": {"margin": 4.0, "all methods": {"on_each_member's_sign": {"agree": 4, "disagree": 0}, "on_each_pair's_order": {"agree": 6, "disagree": 0}}, "PW6B95-D3(BJ) against ωB97M-V": {"on_each_member's_sign": {"agree": 4, "disagree": 0}, "on_each_pair's_order": {"agree": 6, "disagree": 0}, "mean_difference": 3.82, "mean_absolute_difference_as_percent_of_the_mean_size": 7.0, "mean_absolute_difference_in_changes_between_members_as_percent_of_their_mean_size": 6.7}, "PBE0-D3(BJ) against ωB97M-V": {"on_each_member's_sign": {"agree": 4, "disagree": 0}, "on_each_pair's_order": {"agree": 6, "disagree": 0}, "mean_difference": 2.8, "mean_absolute_difference_as_percent_of_the_mean_size": 6.4, "mean_absolute_difference_in_changes_between_members_as_percent_of_their_mean_size": 7.1}, "r²SCAN-D4 against ωB97M-V": {"on_each_member's_sign": {"agree": 4, "disagree": 0}, "on_each_pair's_order": {"agree": 6, "disagree": 0}, "mean_difference": 4.22, "mean_absolute_difference_as_percent_of_the_mean_size": 11.1, "mean_absolute_difference_in_changes_between_members_as_percent_of_their_mean_size": 11.8}}}, {"quantity": "the enthalpy of the fastest path's highest saddle over the free reactants at 298 K, in kJ/mol", "methods_and_checks": ["Single points in def2-TZVPD in PySCF, on ωB97X-D3(BJ) structures (or in a few cases ωB97X-V's) that the learned potential OrbMol-v2 proposed, with harmonic thermal terms. Each is one reaction of free molecules in the gas, which was listed by rule, and the pair may react faster in another way. Against measurements on small molecules, ωB97M-V missed three of our five marks. Its reaction enthalpies are off by 7 kJ/mol on average (8%) in 27 cases with no transition metal, which passed, and by 20 (24%) in 14 with one, which missed. Its 16 rates of abstraction are off threefold on average, which passed. Its 12 other rates are off twentyfold, and their changes between like cases by 106%, which missed. The worst are its only two of transition metals: Ti(NMe2)4 with NH3 is ten million times too slow, for no known reason, and Fe(CO)4 with H2, which changes spin, 20,000 times too fast. Its 20 activation energies are off by 7 kJ/mol (42%), which missed. In that order CCSD(T), which lacks that Ti case, is off by 6%, 16%, elevenfold, eightfold and 21%. Four more cases have no calculated rate. Nearly all the rates are of silanes and germanes, and none is of Mo, W, Ru, Rh or Ir, nor of an exchange between centres, a silylation, an addition to an oxo or a transfer of O."], "members": [{"member": "SiBr4 + In(CH3)3 → SiBr3CH3 + In(CH3)2Br", "ωB97M-V": 90.7, "PW6B95-D3(BJ)": 84.0, "PBE0-D3(BJ)": 85.3, "r²SCAN-D4": 89.1}, {"member": "TiBr4 + In(CH3)3 → Ti(CH3)Br3 + In(CH3)2Br", "note": "Its own record has doubts.", "ωB97M-V": 4.1, "PW6B95-D3(BJ)": -3.3, "PBE0-D3(BJ)": 2.0, "r²SCAN-D4": 4.2}], "agreement": {"margin": 4.0, "all methods": {"on_each_member's_sign": {"agree": 1, "disagree": 0, "too_close_to_tell": 1}, "on_each_pair's_order": {"agree": 1, "disagree": 0}}, "PW6B95-D3(BJ) against ωB97M-V": {"on_each_member's_sign": {"agree": 1, "disagree": 0, "too_close_to_tell": 1}, "on_each_pair's_order": {"agree": 1, "disagree": 0}, "mean_difference": -7.05, "mean_absolute_difference_as_percent_of_the_mean_size": 14.9, "mean_absolute_difference_in_changes_between_members_as_percent_of_their_mean_size": 0.8}, "PBE0-D3(BJ) against ωB97M-V": {"on_each_member's_sign": {"agree": 1, "disagree": 0, "too_close_to_tell": 1}, "on_each_pair's_order": {"agree": 1, "disagree": 0}, "mean_difference": -3.75, "mean_absolute_difference_as_percent_of_the_mean_size": 7.9, "mean_absolute_difference_in_changes_between_members_as_percent_of_their_mean_size": 3.8}, "r²SCAN-D4 against ωB97M-V": {"on_each_member's_sign": {"agree": 2, "disagree": 0}, "on_each_pair's_order": {"agree": 1, "disagree": 0}, "mean_difference": -0.75, "mean_absolute_difference_as_percent_of_the_mean_size": 1.8, "mean_absolute_difference_in_changes_between_members_as_percent_of_their_mean_size": 2.0}}}]}